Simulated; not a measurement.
{"material": "C2/c Y₂SiO₅(11-1) on Fm-3m Mg₂Sn(111)", "family": "junctions of semiconductors and insulators", "design": {"substrate": "Mg2Sn", "film": "Y2SiO5", "fit": 1}, "method": "One abrupt interface between two stoichiometric slabs in vacuum, at 0 K, with the film strained to the substrate. Indices are on the axes of each space group's standard setting. Each crystal was relaxed beforehand in r²SCAN+rVV10 in VASP. The learned potential PET-MAD ranked its faces and endings, and with D3 chose the arrangement, and but for magnetic metals and some other magnets set the film's thinning and inner displacements and each slab's far face, which DFT holds as they are. r²SCAN+rVV10 in our DFT code (PAW, 480 eV, dipole correction) relaxed up to 6 Å on each side of the interface, and the same atoms of each slab alone, for up to three pairs of endings. The values are those of the pair with the highest work of separation less the cost of its two cuts, which is the potential's less what the bare slabs gain in DFT. Band edges are those of the unstrained bulk crystals in HSE06, plus any spin–orbit shift from r²SCAN in VASP, lined up by the atoms' potentials in each slab's middle, and followed to the interface along any field there.", "check_against_measurements": {"summary": "The valence offsets were compared with published measurements on 103 pairs, whatever face was measured, and the conduction offsets on 40, many of them derived from measured gaps. They were 0.91 and 0.93 eV off (root mean square). Half of the valence offsets were within 0.38 eV, but 19 missed by over 1 eV, and the worst by 3.9 eV. Sorted afterwards, those with a face that is said to be made neutral by a partly filled plane, or with a warning of a field, did no better than predicting no change, and those with a gap of over 6 eV were about 1.2 eV off. The work and the dipole are unchecked. About a fifth of the library was added after this comparison: most of its magnets, ordered alloys and semimetals, every crystal of over 24 atoms, and those with Pr, Nd or a noble gas.", "properties": {"valence offset": {"bar": "missed, with a mean error in a change of 0.92 eV, against a bar of 0.35 and 1.76 for predicting no change", "least_change_taken_as_resolved": "0.95 eV"}, "conduction offset": {"bar": "missed, with a mean error in a change of 0.70 eV, against a bar of 0.35 and 1.42 for predicting no change", "least_change_taken_as_resolved": "0.95 eV"}}}, "known_limit": "Our DFT code often warns that a k-mesh, which is shifted off Γ, lacks the crystal's symmetry. For 107 bulk crystals with that warning, the HSE06 gaps were within 0.1 eV of VASP's. Its effect on the slabs is untested.", "warnings": ["Only those faces of Y₂SiO₅ that have small cells were tried, so it may have one of lower energy.", "Nothing tests how far the two crystals would react in time, or whether this interface could be grown. Other faces, endings or oxygen contents can give very different values."], "caution": "Some of these results are doubtful; see the notes after them.", "substrate": {"formula": "Mg2Sn", "space_group": "Fm-3m", "lattice_lengths_A": [6.737, 6.737, 6.737], "face": "(111)", "cells_in_the_ending": 1, "outer_planes_before_relaxing": "Mg, Sn at 1.0 Å, Mg at 1.9 Å", "on_the_relaxed_bare_face": "each element's outermost atom lies at a depth of 0.0 Å for Mg and 0.6 Å for Sn", "hse06_gap_eV": 0.04, "r2scan_rvv10_gap_without_spin_orbit_coupling_eV": 0.2, "spin_orbit_coupling_included": true, "bare_ionisation_energy_eV": 3.22, "bare_electron_affinity_eV": 3.18}, "film": {"formula": "Y2SiO5", "space_group": "C2/c", "lattice_lengths_A": [14.412, 6.704, 10.377], "face": "(11-1)", "cells_in_the_ending": 1, "outer_planes_before_relaxing": "YO₂, YSiO₃ at 0.9 Å, Y₂O at 1.6 Å, O₂ at 2.1 Å (the cut goes through a plane of YO₃, and leaves it partly filled, with YO₂)", "on_the_relaxed_bare_face": "each element's outermost atom lies at a depth of 0.0 Å for O, 0.3 Å for Y and 1.0 Å for Si", "note": "The lattice lengths are the unstrained crystal's, and the bare levels the strained film's.", "hse06_gap_eV": 6.56, "r2scan_rvv10_gap_without_spin_orbit_coupling_eV": 5.42, "spin_orbit_coupling_included": true, "bare_ionisation_energy_eV": 6.95, "bare_electron_affinity_eV": 0.39}, "fit": "1 cell of Y₂SiO₅(11-1) on 4 of Mg₂Sn(111), with [1-10] along [1-21], in 78.6 Å² and 200 atoms; the film is strained by +3.9% and −0.2% in the plane and −1.8% along its normal", "values": {"valence_offset_eV": -5.09, "conduction_offset_eV": 1.43, "work_of_separation_J_per_m2": 1.18, "shortest_distance_across_A": 1.97, "interface_dipole_eV": -1.36, "alignment": "straddling (type I), with the lower conduction edge in Mg₂Sn and the higher valence edge in Mg₂Sn"}, "standard_errors": {}, "definitions": {"valence_offset_eV": "The film's valence edge less the substrate's.", "conduction_offset_eV": "The film's conduction edge less the substrate's.", "work_of_separation_J_per_m2": "The energy to part the interface into two relaxed slabs, with the film still strained.", "shortest_distance_across_A": "The shortest distance between an atom of the substrate and one of the film.", "interface_dipole_eV": "How far joining raises the film's levels against the substrate's, from where a common vacuum level puts them."}, "search": ["the learned potential PET-MAD, with D3's dispersion, relaxed 32 placings, and has a work of separation of 1.24 J/m² for this one", "Mg₂Sn ends, before relaxing and in one cell of its face, in Mg, Sn at 1.0 Å, Mg at 1.9 Å", "Y₂SiO₅ ends, before relaxing and in one cell of its face, in YO₂, YSiO₃ at 0.9 Å, Y₂O at 1.6 Å, O₂ at 2.1 Å (the cut goes through a plane of YO₃, and leaves it partly filled, with YO₂)"], "other_endings": [], "bonding": "shortest distance across 1.97 Å (O–Mg, the film's atom first); contacts within 1.17 times their covalent radii and 0.7 Å of both atoms' shortest: O–Mg 5.1 per nm² at 1.97–2.02 Å, Y–Sn 3.8 per nm² at 3.09–3.77 Å, Y–Mg 1.3 per nm² at 3.57 Å", "structure": {"cell_A": [[0.0, 8.252, 0.0], [-9.528, 0.0, 0.0], [0.0, 0.0, 57.6]], "symbols": "Mg Sn Mg Mg Sn Mg Mg Sn Mg Mg Sn Mg Mg Sn Mg Mg Sn Mg Mg Sn Mg Mg Sn Mg Mg Sn Mg Mg Sn Mg Mg Sn Mg Mg Sn Mg Mg Sn Mg Mg Sn Mg Mg Sn Mg Mg Sn Mg Mg Sn Mg Mg Sn Mg Mg Sn Mg Mg Sn Mg Mg Sn Mg Mg Sn Mg Mg Sn Mg Mg Sn Mg O O Y O O Y O Si O Y Y O O O Si O O Si O O O Y Y O Si O Y O O Y O O O O Y O O Y O Si O Y Y O O O Si O O Si O O O Y Y O Si O Y O O Y O O O O Y O O Y O Si O Y Y O O O Si O O Si O O O Y Y O Si O Y O O Y O O O O Y O O Y O Si O Y Y O O O Si O O Si O O O Y Y O Si O Y O O Y O O", "substrate_atoms": 72, "positions_from_the_learned_potential_A": [[-4.76, 8.25, 6.72], [-2.38, 1.37, 7.37], [-4.76, 2.75, 8.46], [-2.38, 1.37, 10.34], [-4.76, 2.75, 11.35], [-4.76, 0.0, 12.32], [-4.76, 2.75, 14.27], [-4.76, 0.0, 15.24], [-2.38, 1.38, 16.21], [-4.76, 0.0, 18.16], [-2.38, 1.38, 19.13], [-4.76, 2.75, 20.1], [-2.38, 1.38, 22.05], [-4.76, 2.75, 23.02], [-4.74, 0.02, 24.02], [-4.79, 2.82, 25.95], [-4.77, 0.08, 26.88], [-2.32, 1.39, 27.14], [-7.14, 4.13, 6.72], [-4.76, 5.5, 7.37], [-7.14, 6.87, 8.46], [-4.76, 5.5, 10.34], [-7.15, 6.88, 11.35], [-7.15, 4.13, 12.32], [-7.15, 6.88, 14.27], [-7.15, 4.13, 15.24], [-4.76, 5.5, 16.21], [-7.15, 4.13, 18.16], [-4.76, 5.5, 19.13], [-7.15, 6.88, 20.1], [-4.76, 5.5, 22.05], [-7.15, 6.88, 23.02], [-7.14, 4.14, 24.06], [-7.18, 6.93, 25.95], [-7.06, 4.15, 27.02], [-4.75, 5.6, 27.69], [-9.53, 8.25, 6.72], [-7.15, 1.37, 7.37], [-9.53, 2.75, 8.46], [-7.14, 1.37, 10.34], [-9.53, 2.75, 11.35], [0.0, 0.0, 12.32], [-9.53, 2.75, 14.27], [0.0, 0.0, 15.24], [-7.15, 1.38, 16.21], [0.0, 0.0, 18.16], [-7.15, 1.38, 19.13], [-9.53, 2.75, 20.1], [-7.15, 1.38, 22.05], [-0.0, 2.75, 23.02], [-0.02, 8.25, 24.13], [-9.39, 2.87, 26.07], [-0.02, 8.08, 27.08], [-7.06, 1.56, 28.21], [-2.38, 4.13, 6.72], [-0.0, 5.5, 7.37], [-2.38, 6.87, 8.46], [-9.53, 5.5, 10.34], [-2.38, 6.88, 11.35], [-2.38, 4.13, 12.32], [-2.38, 6.88, 14.27], [-2.38, 4.13, 15.24], [-0.0, 5.5, 16.21], [-2.38, 4.13, 18.16], [0.0, 5.5, 19.13], [-2.38, 6.88, 20.1], [0.0, 5.5, 22.05], [-2.38, 6.88, 23.02], [-2.37, 4.11, 24.0], [-2.31, 6.78, 25.89], [-2.35, 4.12, 26.85], [-8.3, 5.76, 28.9], [-5.82, 0.68, 50.88], [-1.29, 6.23, 50.76], [-7.88, 1.23, 50.6], [-3.86, 5.47, 49.82], [-3.41, 7.95, 50.09], [-5.68, 6.8, 50.05], [-0.1, 2.48, 50.16], [-2.62, 6.55, 49.9], [-7.95, 7.57, 49.71], [-4.41, 1.46, 49.28], [-9.28, 5.8, 49.28], [-7.04, 4.84, 49.36], [-7.07, 2.12, 48.79], [-2.49, 2.53, 48.77], [-0.85, 2.47, 48.73], [-1.97, 6.43, 48.37], [-5.55, 7.94, 48.23], [-6.6, 3.65, 48.32], [-5.0, 3.42, 48.11], [-0.53, 3.94, 47.96], [-0.38, 1.16, 47.84], [-7.8, 0.31, 47.41], [-3.0, 4.49, 47.57], [-8.96, 6.7, 47.2], [-4.94, 7.55, 46.75], [-7.22, 3.91, 46.84], [-1.44, 7.68, 46.64], [-4.65, 5.97, 46.63], [-3.61, 0.23, 46.6], [-9.11, 4.79, 46.0], [-6.15, 8.15, 45.86], [-1.65, 5.66, 45.74], [-3.46, 3.54, 45.54], [-8.53, 1.01, 45.38], [-5.59, 4.36, 45.32], [-1.55, 0.7, 44.72], [-0.48, 3.19, 44.68], [-3.7, 1.48, 44.68], [-7.43, 5.46, 44.58], [-0.21, 1.61, 44.48], [-5.69, 2.46, 44.13], [-2.17, 4.63, 43.88], [-6.88, 0.58, 43.85], [-4.72, 7.94, 43.6], [-4.63, 5.17, 43.39], [-0.15, 5.62, 43.22], [-8.05, 5.53, 43.08], [-9.21, 1.25, 42.96], [-3.09, 2.67, 42.86], [-4.25, 6.65, 42.74], [-2.62, 6.55, 42.6], [-7.67, 7.01, 42.43], [-7.57, 4.24, 42.22], [-5.41, 3.34, 41.97], [-0.59, 7.54, 41.94], [-6.6, 1.47, 41.69], [-2.55, 2.31, 41.34], [-4.86, 6.71, 41.24], [-8.59, 2.44, 41.14], [-2.28, 0.73, 41.14], [-1.21, 3.22, 41.1], [-6.7, 7.81, 40.5], [-3.77, 2.91, 40.44], [-8.83, 0.38, 40.28], [-1.08, 6.5, 40.05], [-6.15, 3.98, 39.89], [-3.21, 7.33, 39.83], [-8.7, 3.67, 39.23], [-7.63, 6.16, 39.19], [-1.32, 4.44, 39.18], [-5.05, 0.17, 39.09], [-7.36, 4.57, 38.98], [-3.31, 5.42, 38.63], [-9.32, 7.6, 38.39], [-4.5, 3.54, 38.35], [-2.34, 2.65, 38.11], [-2.25, 8.13, 37.9], [-7.29, 0.33, 37.72], [-5.67, 0.24, 37.58], [-6.83, 4.21, 37.47], [-0.7, 5.63, 37.36], [-1.87, 1.36, 37.25], [-0.24, 1.26, 37.11], [-5.29, 1.72, 36.94], [-5.19, 7.2, 36.72], [-3.03, 6.3, 36.48], [-7.74, 2.25, 36.45], [-4.22, 4.43, 36.19], [-0.17, 5.27, 35.85], [-2.48, 1.42, 35.75], [-6.21, 5.4, 35.65], [-9.43, 3.69, 35.64], [-8.36, 6.18, 35.61], [-4.32, 2.52, 35.0], [-1.38, 5.87, 34.94], [-6.45, 3.34, 34.79], [-8.28, 1.27, 34.53], [-3.77, 6.96, 34.38], [-0.84, 2.09, 34.34], [-6.3, 6.6, 33.63], [-5.3, 0.89, 33.7], [-8.49, 7.44, 33.74], [-2.73, 2.89, 33.45], [-4.98, 7.58, 33.5], [-0.94, 0.17, 33.08], [-6.96, 2.35, 32.9], [-2.12, 6.53, 32.87], [-9.51, 5.68, 32.61], [-9.52, 2.94, 32.23], [-4.91, 3.36, 32.07], [-3.29, 3.17, 31.95], [-4.43, 7.25, 31.98], [-7.83, 0.4, 32.0], [-9.03, 4.44, 31.67], [-7.41, 4.26, 31.72], [-2.76, 4.67, 31.52], [-2.81, 1.95, 30.94], [-0.68, 1.01, 31.02], [-5.55, 5.4, 31.22], [-1.93, 7.44, 30.62], [-7.31, 0.11, 30.48], [-0.01, 4.76, 30.14], [-3.97, 0.08, 30.03], [-7.16, 6.76, 30.23], [-5.98, 0.95, 30.15], [-2.05, 5.51, 29.57], [-8.45, 0.9, 29.62], [-4.26, 6.06, 29.56]], "relaxed_positions_A": [[-4.76, 8.25, 6.72], [-2.38, 1.37, 7.37], [-4.76, 2.75, 8.46], [-2.38, 1.37, 10.34], [-4.76, 2.75, 11.35], [-4.76, 0.0, 12.32], [-4.76, 2.75, 14.27], [-4.76, 0.0, 15.24], [-2.38, 1.38, 16.21], [-4.76, 0.0, 18.16], [-2.38, 1.38, 19.13], [-4.76, 2.75, 20.1], [-2.38, 1.38, 22.05], [-4.76, 2.75, 23.02], [-4.77, 0.02, 24.02], [-4.85, 2.79, 25.93], [-4.89, 0.08, 26.97], [-2.36, 1.36, 27.16], [-7.14, 4.13, 6.72], [-4.76, 5.5, 7.37], [-7.14, 6.87, 8.46], [-4.76, 5.5, 10.34], [-7.15, 6.88, 11.35], [-7.15, 4.13, 12.32], [-7.15, 6.88, 14.27], [-7.15, 4.13, 15.24], [-4.76, 5.5, 16.21], [-7.15, 4.13, 18.16], [-4.76, 5.5, 19.13], [-7.15, 6.88, 20.1], [-4.76, 5.5, 22.05], [-7.15, 6.88, 23.02], [-7.12, 4.14, 24.02], [-7.24, 6.84, 25.92], [-7.1, 4.13, 27.01], [-4.77, 5.58, 27.75], [-9.53, 8.25, 6.72], [-7.15, 1.37, 7.37], [-9.53, 2.75, 8.46], [-7.14, 1.37, 10.34], [-9.53, 2.75, 11.35], [0.0, 0.0, 12.32], [-9.53, 2.75, 14.27], [0.0, 0.0, 15.24], [-7.15, 1.38, 16.21], [0.0, 0.0, 18.16], [-7.15, 1.38, 19.13], [-9.53, 2.75, 20.1], [-7.15, 1.38, 22.05], [0.0, 2.75, 23.02], [-0.05, 8.24, 24.12], [-9.51, 3.07, 25.97], [-0.18, 7.89, 27.13], [-7.5, 1.41, 27.79], [-2.38, 4.13, 6.72], [-0.0, 5.5, 7.37], [-2.38, 6.87, 8.46], [-9.53, 5.5, 10.34], [-2.38, 6.88, 11.35], [-2.38, 4.13, 12.32], [-2.38, 6.88, 14.27], [-2.38, 4.13, 15.24], [0.0, 5.5, 16.21], [-2.38, 4.13, 18.16], [0.0, 5.5, 19.13], [-2.38, 6.88, 20.1], [0.0, 5.5, 22.05], [-2.38, 6.88, 23.02], [-2.41, 4.1, 23.96], [-2.48, 6.75, 25.86], [-2.46, 4.08, 26.85], [-8.18, 5.86, 28.94], [-5.68, 0.64, 50.86], [-1.16, 6.19, 50.74], [-7.74, 1.19, 50.58], [-3.72, 5.43, 49.8], [-3.28, 7.91, 50.07], [-5.55, 6.76, 50.03], [0.04, 2.44, 50.14], [-2.48, 6.51, 49.88], [-7.82, 7.54, 49.69], [-4.28, 1.42, 49.26], [-9.14, 5.77, 49.26], [-6.9, 4.81, 49.34], [-6.93, 2.08, 48.77], [-2.36, 2.49, 48.75], [-0.72, 2.44, 48.71], [-1.84, 6.39, 48.35], [-5.42, 7.9, 48.21], [-6.47, 3.61, 48.3], [-4.86, 3.38, 48.09], [-0.39, 3.91, 47.94], [-0.24, 1.13, 47.82], [-7.66, 0.27, 47.39], [-2.87, 4.45, 47.55], [-8.82, 6.66, 47.18], [-4.8, 7.51, 46.73], [-7.09, 3.88, 46.82], [-1.31, 7.64, 46.62], [-4.51, 5.94, 46.61], [-3.47, 0.19, 46.58], [-8.97, 4.76, 45.98], [-6.02, 8.11, 45.84], [-1.52, 5.62, 45.72], [-3.33, 3.5, 45.52], [-8.39, 0.98, 45.36], [-5.45, 4.33, 45.3], [-1.42, 0.66, 44.7], [-0.35, 3.15, 44.66], [-3.56, 1.44, 44.66], [-7.29, 5.43, 44.56], [-0.08, 1.57, 44.46], [-5.55, 2.42, 44.11], [-2.03, 4.6, 43.86], [-6.75, 0.54, 43.83], [-4.59, 7.9, 43.58], [-4.49, 5.13, 43.37], [-0.01, 5.58, 43.2], [-7.91, 5.49, 43.06], [-9.07, 1.21, 42.94], [-2.95, 2.63, 42.84], [-4.11, 6.61, 42.73], [-2.48, 6.51, 42.58], [-7.53, 6.97, 42.41], [-7.44, 4.2, 42.2], [-5.28, 3.3, 41.95], [-0.46, 7.5, 41.92], [-6.47, 1.43, 41.67], [-2.41, 2.27, 41.32], [-4.73, 6.67, 41.22], [-8.46, 2.4, 41.12], [-2.14, 0.69, 41.12], [-1.08, 3.18, 41.08], [-6.57, 7.77, 40.48], [-3.63, 2.87, 40.42], [-8.69, 0.34, 40.26], [-0.95, 6.46, 40.03], [-6.01, 3.94, 39.87], [-3.07, 7.29, 39.81], [-8.56, 3.63, 39.21], [-7.5, 6.12, 39.17], [-1.18, 4.41, 39.16], [-4.91, 0.14, 39.07], [-7.23, 4.53, 38.97], [-3.17, 5.38, 38.61], [-9.18, 7.56, 38.37], [-4.36, 3.5, 38.33], [-2.21, 2.61, 38.09], [-2.11, 8.09, 37.88], [-7.16, 0.3, 37.71], [-5.53, 0.2, 37.56], [-6.69, 4.18, 37.45], [-0.57, 5.59, 37.35], [-1.73, 1.32, 37.23], [-0.1, 1.22, 37.09], [-5.15, 1.68, 36.92], [-5.06, 7.16, 36.7], [-2.9, 6.27, 36.46], [-7.61, 2.21, 36.43], [-4.09, 4.39, 36.18], [-0.03, 5.24, 35.83], [-2.35, 1.38, 35.73], [-6.08, 5.36, 35.63], [-9.29, 3.65, 35.62], [-8.22, 6.15, 35.59], [-4.19, 2.48, 34.98], [-1.25, 5.83, 34.93], [-6.31, 3.31, 34.77], [-8.13, 1.23, 34.52], [-3.66, 6.88, 34.42], [-0.7, 2.07, 34.28], [-6.19, 6.59, 33.63], [-5.16, 0.84, 33.75], [-8.4, 7.41, 33.73], [-2.58, 2.95, 33.49], [-4.85, 7.53, 33.53], [-0.86, 0.15, 33.11], [-6.76, 2.28, 32.8], [-2.0, 6.5, 32.84], [-9.37, 5.66, 32.61], [-9.41, 2.92, 32.19], [-4.75, 3.4, 32.15], [-3.13, 3.19, 31.97], [-4.25, 7.18, 32.04], [-7.93, 0.36, 31.96], [-8.91, 4.42, 31.65], [-7.29, 4.23, 31.69], [-2.59, 4.66, 31.48], [-2.67, 1.95, 31.0], [-0.52, 0.98, 30.99], [-5.42, 5.39, 31.23], [-1.82, 7.45, 30.66], [-7.13, 0.17, 30.54], [0.11, 4.81, 30.14], [-3.87, 0.11, 30.14], [-6.95, 6.84, 30.22], [-5.76, 1.0, 30.78], [-1.93, 5.56, 29.52], [-8.17, 0.97, 29.59], [-4.14, 6.06, 29.56]], "largest_force_eV_per_A": 0.067}, "notes_on_the_results": {"warnings": ["r²SCAN all but closes Mg₂Sn's gap, so its edges are less sure.", "Y₂SiO₅'s bare levels, and so the dipole, are those of its partly filled plane, and may be far from a real surface's. So may the line-up, where the crystals hardly bond.", "The joined cell has rearranged, moving an atom of Mg in Mg₂Sn by 1.8 Å, and another search could end elsewhere."]}, "run_times": ["structure search with the learned potential PET-MAD and D3 (200 atoms): 418 s on 16 vCPUs (Intel Xeon).", "r²SCAN+rVV10 potentials and edges of a bulk crystal in our DFT code, 2 runs (3 to 32 atoms): 4 to 22 s each on 16 vCPUs (AMD EPYC, Intel Xeon).", "HSE06 band edges of a bulk crystal in our DFT code (3 atoms): 6 s on 16 vCPUs (AMD EPYC).", "HSE06 band edges of a bulk crystal in our DFT code (32 atoms): 7 s on 60 vCPUs (AMD EPYC).", "r²SCAN+rVV10 relaxation of a slab in our DFT code, 3 runs (72 to 200 atoms): 69 to 1,124 s each on 16 vCPUs (Intel Xeon).", "r²SCAN+rVV10 single point of a slab in our DFT code, 3 runs (72 to 200 atoms): 72 to 453 s each on 16 vCPUs (Intel Xeon)."]}